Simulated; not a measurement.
{"material": "I4/mmm Rb₂CaH₄(001) on P-3m1 GeSb₄Te₇(0001)", "family": "junctions of semiconductors and insulators", "design": {"substrate": "GeSb4Te7", "film": "Rb2CaH4", "fit": 1}, "method": "Our DFT code. r²SCAN+rVV10 with PAW at 480 eV and a dipole correction, on two stoichiometric slabs that meet at one interface, in vacuum. A metal's slab is about 12 Å thick, and another's about 18 to 22 Å, or less in the densest crystals. The learned potential PET-MAD, with D3, thins the strained film, relaxes each slab's far face, and searches the placings of a few stored endings. It moves a magnetic metal, and some other magnets, only as a whole, and those thin as a usual metal does. For up to three pairs of endings, DFT then relaxes up to 6 Å on each side of the interface, with the rest of the film rigid, and the same atoms of each slab alone. The values are those of the pair with the highest work of separation less the cost of its two cuts, which is the potential's less what the bare slabs gain in DFT. Band edges are the unstrained bulk crystals' in HSE06, plus spin–orbit shifts from r²SCAN in VASP where an element is as heavy as Cu (in a magnet, only with Se, Br, Te or I). They are lined up by the atoms' potentials in each slab's middle, and followed to the interface along any field there. Where a metal's carriers enter r²SCAN's own bands, they are read just behind the relaxed atoms. The crystals were relaxed once beforehand in VASP's r²SCAN+rVV10, and PET-MAD ranked their faces.", "check_against_measurements": {"summary": "The valence offsets were compared with published measurements on 103 pairs, whatever face was measured, and the conduction offsets on 40, many of them derived from measured gaps. They were 0.91 and 0.93 eV off (root mean square). Half of the valence offsets were within 0.38 eV, but 19 missed by over 1 eV, and the worst by 3.9 eV. Sorted afterwards, those with a face that is said to be made neutral by a partly filled plane, or with a warning of a field, did no better than predicting no change, and those with a gap of over 6 eV were about 1.2 eV off. The work and the dipole are unchecked. About a fifth of the library was added after this comparison: most of its magnets, ordered alloys and semimetals, every crystal of over 24 atoms, and those with Pr, Nd or a noble gas.", "properties": {"valence offset": {"bar": "missed, with a mean error in a change of 0.92 eV, against a bar of 0.35 and 1.76 for predicting no change", "least_change_taken_as_resolved": "0.95 eV"}, "conduction offset": {"bar": "missed, with a mean error in a change of 0.70 eV, against a bar of 0.35 and 1.42 for predicting no change", "least_change_taken_as_resolved": "0.95 eV"}}}, "known_limit": "Our DFT code often warns that a k-mesh, which is shifted off Γ, lacks the crystal's symmetry. For 107 bulk crystals with that warning, the HSE06 gaps were within 0.1 eV of VASP's. Its effect on the slabs is untested.", "no_result": "The band edges of bulk GeSb₄Te₇ couldn't be calculated, so no DFT was run on the interface. The electrons did not reach self-consistency.", "run_times": ["structure search with the learned potential PET-MAD and D3 (177 atoms): 254 s on 16 vCPUs (AMD EPYC).", "r²SCAN+rVV10 potentials and edges of a bulk crystal in our DFT code, 2 runs (7 to 12 atoms): 9 to 17 s each on 16 vCPUs (AMD EPYC).", "HSE06 band edges of a bulk crystal in our DFT code, 2 runs (7 to 12 atoms): 9 to 36 s each on 16 vCPUs (AMD EPYC, Intel Xeon)."]}